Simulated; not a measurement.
{"formula": "Sc6PTe5", "space_group": "C2/m", "property": "plasma frequency and Fermi velocity", "method": {"name": "r²SCAN", "program": "The DFT code and BoltzTraP2 26.3.1", "known_error": "In our tests on 28 metals, its plasma frequencies missed the measured ones by 13% in the median and were mostly too high, most of all in the magnets Fe and FeSn, at 1.7 and 2.6 times the measured."}, "notes": ["BoltzTraP2 interpolated the bands from 595 irreducible k-points. The sums over the Fermi surface are at 300 K, without spin–orbit coupling. The plasma frequency is Drude's, unscreened. All electrons are taken to have one mean free path λ, which isn't calculated. Correlations that make electrons heavier are left out.", "These are the figures of the magnetic order that is given, and can change much with that order."], "caution": "The crystal's structure or ground state is in some doubt; see the notes after the results.", "structure": {"cell": {"a": 7.133, "b": 12.353, "c": 7.096, "beta": 109.42}, "sites": [["Sc", "4i", 0.2115, 0, 0.7725], ["Sc", "8j", 0.2173, 0.1443, 0.2212], ["P", "2a", 0, 0, 0], ["Te", "2d", 0, 0.5, 0.5], ["Te", "4g", 0, 0.3347, 0], ["Te", "4h", 0, 0.1753, 0.5]], "relaxed_in": "r²SCAN", "starting_structure": "a guess, made by putting other elements into another crystal's structure, and relaxing or resizing it with learned potentials"}, "values": {"plasma_frequency_eV": 1.8, "rms_fermi_velocity_1e5_m_per_s": 2.36, "resistivity_times_mean_free_path_1e-16_ohm_m2": 38.7, "lowest_plasma_frequency_eV": 1.65, "highest_plasma_frequency_eV": 1.96, "resistivity_times_mean_free_path_along_best_axis_1e-16_ohm_m2": 32.6, "resistivity_times_mean_free_path_along_worst_axis_1e-16_ohm_m2": 44.8, "spin_polarisation_of_current_percent": -72}, "ground_state": {"method": "r²SCAN", "program": "dft", "energy_above_hull_meV_per_atom": 13, "magnetic_order": "ferromagnetic", "kind_of_order_is_decided_in_this_method": false}, "notes_on_the_results": {"notes": ["The plasma frequency is 1.96 eV at 8° from [101], 1.78 at 8° from [10−1] and 1.65 along b, with a root mean square of 1.80.", "The resistivity times λ is 32.6 × 10⁻¹⁶ Ω m² at 10° from [101], 40.9 at 10° from [10−1] and 44.8 along b, with a harmonic mean of 38.7.", "The mean plasma frequency is 0.67 eV for the majority spin and 1.67 eV for the minority spin, which add in squares. In these sums the two spins have 0.16 and 0.38 states per eV and atom, with root-mean-square velocities of 1.60 and 2.61 × 10⁵ m/s. With one relaxation time, the current's spin polarisation is 72%, in favour of the minority spin.", "The remaining notes are on the crystal's structure and ground state.", "The magnetic order is undecided, since no order with opposed spins was tried. DFT often gives a metal weak moments that the real one lacks, so this one's may not be real."]}, "run_times": {"this_property": ["r²SCAN single point with band energies, 5 runs (12 atoms, 288 k-points, spin-polarised): from 34 s (bands at 88 k-points) to 70 s (bands at 595 k-points) on 16 vCPUs (AMD EPYC), summing to 4.5 min.", "BoltzTraP2, band interpolation and Boltzmann transport, 3 runs (12 atoms, 8 bands): from 3 s (88 irreducible k-points) to 3 s (595 irreducible k-points) on 4 vCPUs (Intel Xeon), summing to 9 s.", "Together these used 72 vCPU-minutes."]}}